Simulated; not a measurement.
{"property": "local vibrational modes of a defect", "host": "wurtzite GaN", "formula": "GaN", "defect": "Ge on a site of Ga paired with an interstitial F", "symbol": "Ge_Ga–F_i", "charge": "0", "space_group_of_the_host": "P6_3mc", "series": ["Local modes of an interstitial F paired with another defect, in wurtzite GaN", "Local modes of Ge_Ga–F_i in wurtzite GaN, by charge", "Local modes of Ge_Ga–F_i(0) across hosts"], "method": "Every value is calculated by DFT, and not measured, in the plane-wave PAW program VASP 6.6.1, and is in the meta-GGA r²SCAN unless it's under another method's name. The cell has 72 sites, on the lattice of r²SCAN in our DFT code, with one mean-value k-point, a cutoff of 500 eV and the PAW files F_GW_new, Ga_d_GW, Ge_d and N_GW_new. Each run began with a rough one in PBEsol. The form and spin that it starts from were the lowest at this charge in HSE06, in a search of many sites, shapes and spins in our DFT code, on an earlier build, in which this charge is stable for some Fermi levels. That leaves out states whose carrier spreads into the host's bands. Such a search misses a lower form in about 4% of cases. r²SCAN relaxed that start, and moved the light atom (F#1) by ±0.02 Å along three axes. The other force constants began as the perfect supercell's in r²SCAN, with guessed springs for new bonds. Those that a local mode needs were then calculated, by further moves along it, until at least 95% of it lay along calculated moves. That analysis is by our own code. To compare methods, the screened hybrid HSE06 and the GGAs PBEsol and RPBE were each set to relax the defect in that cell, and to move it there along the highest of those modes, up to three (only the highest of a degenerate set), allowing for a small change in their shape. All keep that one lattice. Each method's own would change its values. There is no dispersion term, spin–orbit coupling, temperature or zero-point expansion of the lattice.", "lab_check": "For modes of heavier atoms, r²SCAN passed a check against 45 measured lines in semiconductors, with none in an oxide. It found no mode for one. Its harmonic values of the rest were 2.0% off on average and 9% at worst, and its changes between defects in one host were 8% off, with the right sign in 269 of the 270 that were over 3%. HSE06 was about 2% off, and PBEsol and RPBE 3 to 4% too low. Over both H and heavier atoms, 45 isotope shifts were 4.6% off. Most of the measured lines were read in abstracts, reviews and tables, and no mode in a gap of the host's bands was among them.", "known_error": "In 95 defects in oxides, nitrides and other crystals with wide gaps, a cell of about twice this size changed local modes by 0.5% on average and 2.6% at most, but for one that relaxed otherwise. A 2×2×2 k-mesh changed those of about 120 defects by 0.2% on average and 3% at most. Harder PAW files at 950 eV changed 115 defects' modes by 0.5% on average and 7% at most. Moving every atom changed three defects' by at most 0.2%. A mode near a band's edge can count as local in one cell and not in another, and one can be missed if it's weakly localised, above all in a gap, or if it lies mostly on a displaced neighbour. Under 1,000 cm⁻¹ HSE06's values, which come from its forces, are now and then rough. ", "definitions": "A local mode here lies outside the perfect crystal's phonon bands (over 1% above their top, or in a gap and 2.5% clear of them), and has at least 30% of its kinetic energy on the light atoms and their neighbours. The defect's other atoms may have modes of their own, which are given apart, and only where they were calculated and lie over 2% above the bands. The point group is that of the atoms within about 3 Å of the defect, to 0.05 Å. Modes that it makes degenerate are given as one, at their mean, since the cell's shape and its k-points can split them, and can lower the point group too. Wavenumbers are harmonic unless they're called anharmonic, and are for each element's commonest isotope. Whether a mode shows in infrared absorption or Raman scattering isn't calculated. A light atom's force constants and own wavenumbers are with every other atom held, along its three principal axes, and aren't lines of a spectrum. Its quartiles are those of the wavenumbers among which its kinetic energy along that axis is shared once all atoms move. Inside the host's bands these are rough, since they rest mostly on the perfect crystal's force constants, and are no sharp lines. A small v is a vacancy.", "notes": ["In its shape's description a list of an atom's neighbours stops at twelve, so more can lie within its range of lengths.", "It may have further local modes, whose calculation didn't settle."], "structure_in_r²SCAN": {"shape": "One Ge lies on a 4-fold site of Ga, with 4 N at 1.92 to 1.94 Å and 1 F at 1.95 Å. One F lies between the sites, with 1 Ge at 1.95 Å, 5 Ga at 1.99 to 2.57 Å and 6 N at 2.28 to 2.43 Å. Those two atoms are 1.95 Å apart.", "point_group": "Cs", "atoms_Å": {"F#1": "0.000 0.000 0.000", "Ge#2": "0.000 -1.789 -0.765", "Ga#3": "1.577 0.944 -0.769", "Ga#4": "-1.579 0.945 -0.772", "N#5": "0.003 -1.955 1.167", "N#6": "-1.682 0.982 1.232", "N#7": "1.689 0.979 1.235", "N#8": "1.599 -0.994 -1.469", "N#9": "-1.602 -0.992 -1.471", "N#10": "-0.003 1.921 -1.484"}, "largest_force_left_eV/Å": 0.004}, "electrons_in_r²SCAN": {"net_spin_μB": 0, "least_gap_within_one_spin_at_the_k_point_eV": 3.58, "energies_of_other_net_spins_above_it_unrelaxed_eV": {"2 μB": 3.53}}, "top_of_the_host's_phonon_bands_in_r²SCAN": "742 cm⁻¹, from the force constants of a perfect cell of 156 sites. Those lack the long-range field of the longest longitudinal optical waves, which may lie higher, or in a gap. Without that field a gap among the optical bands can also close, and a mode in it then isn't listed.", "local_modes": [{"r²SCAN_wavenumber_cm⁻¹": 809, "degeneracy": 1, "lies": "9% above the host's phonon bands", "motion": "It's mostly a motion of other atoms, with under a tenth of its kinetic energy on F#1.", "shares_of_its_kinetic_energy": {"N#5": 0.43, "N#6": 0.26, "N#7": 0.19, "F#1": 0.05}, "moves_for_a_longest_of_1": {"F#1": "0.03 0.09 -0.27", "N#5": "0.00 -0.88 0.48", "N#6": "-0.63 0.38 0.28", "N#7": "0.53 0.31 0.23", "N#8": "0.05 0.00 -0.10", "N#9": "-0.05 -0.01 -0.10", "N#10": "0.00 0.01 -0.06"}, "changes_of_bonds_with_those_moves": {"F#1–Ga#3": -0.19, "F#1–Ga#4": -0.15, "F#1–N#5": 1.21, "F#1–N#6": 0.89, "F#1–N#7": 0.73, "F#1–N#10": -0.19}, "by_method_cm⁻¹": {"r²SCAN": 809, "HSE06": 811, "PBEsol": 783, "RPBE": 798}, "methods'_range_as_%_of_their_mean": 3.5}, {"r²SCAN_wavenumber_cm⁻¹": 800, "degeneracy": 1, "lies": "8% above the host's phonon bands", "shares_of_its_kinetic_energy": {"N#5": 0.38, "N#6": 0.26, "N#7": 0.14, "F#1": 0.12, "N#10": 0.02}, "moves_for_a_longest_of_1": {"F#1": "-0.04 0.47 0.06", "N#5": "-0.01 -0.84 0.54", "N#6": "0.67 -0.35 -0.32", "N#7": "-0.51 -0.24 -0.24", "N#8": "0.10 -0.02 -0.09", "N#9": "-0.10 -0.01 -0.07", "N#10": "0.00 -0.13 0.19"}, "changes_of_bonds_with_those_moves": {"F#1–Ge#2": 0.48, "F#1–Ga#3": -0.17, "F#1–Ga#4": -0.24, "F#1–N#5": 1.37, "F#1–N#6": -1.07, "F#1–N#7": -0.79, "F#1–N#8": 0.38, "F#1–N#9": 0.31, "F#1–N#10": -0.55}, "by_method_cm⁻¹": {"r²SCAN": 800, "HSE06": 800, "PBEsol": 775, "RPBE": 790}, "methods'_range_as_%_of_their_mean": 3.2}, {"r²SCAN_wavenumber_cm⁻¹": 791, "degeneracy": 1, "lies": "7% above the host's phonon bands", "motion": "It's mostly a motion of other atoms, with under a tenth of its kinetic energy on F#1.", "shares_of_its_kinetic_energy": {"N#7": 0.48, "N#6": 0.3, "F#1": 0.09}, "moves_for_a_longest_of_1": {"F#1": "-0.37 -0.04 -0.02", "N#5": "-0.05 0.02 -0.02", "N#6": "0.61 -0.38 -0.32", "N#7": "0.78 0.48 0.40", "N#8": "0.07 -0.04 -0.11", "N#9": "0.11 0.05 0.13"}, "changes_of_bonds_with_those_moves": {"F#1–Ga#3": 0.32, "F#1–Ga#4": -0.3, "F#1–N#6": -1.03, "F#1–N#7": 1.29, "F#1–N#8": 0.36, "F#1–N#9": -0.46}, "by_method_cm⁻¹": {"r²SCAN": 791, "HSE06": 790, "PBEsol": 766, "RPBE": 781}, "methods'_range_as_%_of_their_mean": 3.2}, {"r²SCAN_wavenumber_cm⁻¹": 519, "degeneracy": 1, "lies": "in the gap between the host's phonon bands, from 342 to 538 cm⁻¹", "motion": "It's mostly a motion of other atoms, with under a tenth of its kinetic energy on F#1.", "shares_of_its_kinetic_energy": {"N#9": 0.32, "N#8": 0.29, "Ge#2": 0.05, "N#6": 0.04, "F#1": 0.03, "N#7": 0.03}, "moves_for_a_longest_of_1": {"F#1": "0.01 0.13 0.21", "Ge#2": "-0.01 0.16 -0.05", "Ga#3": "0.01 0.05 0.02", "Ga#4": "-0.03 0.06 0.03", "N#5": "0.18 0.07 0.08", "N#6": "-0.17 0.01 -0.28", "N#7": "0.15 0.03 -0.24", "N#8": "-0.32 -0.88 -0.14", "N#9": "0.36 -0.93 -0.12", "N#10": "0.04 -0.14 -0.03"}, "changes_of_bonds_with_those_moves": {"F#1–N#6": -0.18, "F#1–N#7": -0.19, "F#1–N#8": 0.42, "F#1–N#9": 0.41}}, {"r²SCAN_wavenumber_cm⁻¹": 517, "degeneracy": 1, "lies": "in the gap between the host's phonon bands, from 342 to 538 cm⁻¹", "motion": "It's mostly a motion of other atoms, with under a tenth of its kinetic energy on F#1.", "shares_of_its_kinetic_energy": {"N#5": 0.47, "N#8": 0.11, "N#9": 0.06, "N#7": 0.05, "N#10": 0.03, "Ge#2": 0.03, "N#6": 0.03}, "moves_for_a_longest_of_1": {"F#1": "-0.13 0.01 0.02", "Ge#2": "0.11 0.01 -0.01", "N#5": "-1.00 0.04 0.07", "N#6": "0.05 0.03 0.24", "N#7": "0.12 -0.07 -0.30", "N#8": "-0.13 -0.47 0.00", "N#9": "-0.07 0.34 -0.03", "N#10": "0.27 -0.02 0.00"}, "changes_of_bonds_with_those_moves": {"F#1–N#8": 0.21, "F#1–N#9": -0.14}, "isotopes_in_r²SCAN": [{"change": "¹⁵N in place of ¹⁴N at N#5", "no_value": "It then mixes with other modes, or no longer counts as local."}]}, {"r²SCAN_wavenumber_cm⁻¹": 416, "degeneracy": 1, "lies": "in the gap between the host's phonon bands, from 342 to 538 cm⁻¹", "motion": "It mainly stretches Ge#2–F#1.", "shares_of_its_kinetic_energy": {"F#1": 0.71, "N#5": 0.04, "Ge#2": 0.04, "N#10": 0.03, "N#6": 0.02, "N#7": 0.02}, "moves_for_a_longest_of_1": {"F#1": "0.02 0.98 0.17", "Ge#2": "0.00 -0.11 -0.03", "N#5": "-0.01 0.16 -0.21", "N#6": "-0.11 -0.01 0.18", "N#7": "0.11 0.00 0.19", "N#8": "-0.14 0.03 0.12", "N#9": "0.14 0.04 0.12", "N#10": "-0.02 0.19 -0.16"}, "changes_of_bonds_with_those_moves": {"F#1–Ge#2": 1.09, "F#1–Ga#3": -0.41, "F#1–Ga#4": -0.37, "F#1–N#5": 0.51, "F#1–N#6": -0.32, "F#1–N#7": -0.35, "F#1–N#8": 0.32, "F#1–N#9": 0.34, "F#1–N#10": -0.42}, "direction_of_F#1's_move": "80° from the c axis"}, {"r²SCAN_wavenumber_cm⁻¹": 396, "degeneracy": 1, "lies": "in the gap between the host's phonon bands, from 342 to 538 cm⁻¹", "shares_of_its_kinetic_energy": {"F#1": 0.65, "N#8": 0.07, "N#9": 0.06, "N#6": 0.04, "N#7": 0.03}, "moves_for_a_longest_of_1": {"F#1": "-1.00 0.02 0.03", "Ga#3": "0.06 0.02 -0.02", "Ga#4": "0.05 -0.02 0.01", "N#5": "0.10 0.00 -0.01", "N#6": "-0.08 0.07 0.25", "N#7": "-0.06 -0.08 -0.24", "N#8": "-0.09 0.31 0.19", "N#9": "-0.07 -0.30 -0.18", "N#10": "0.13 0.00 0.00"}, "changes_of_bonds_with_those_moves": {"F#1–Ga#3": 0.86, "F#1–Ga#4": -0.84, "F#1–N#6": -0.53, "F#1–N#7": 0.5, "F#1–N#8": 0.39, "F#1–N#9": -0.36}, "direction_of_F#1's_move": "88° from the c axis"}, {"r²SCAN_wavenumber_cm⁻¹": 388, "degeneracy": 1, "lies": "in the gap between the host's phonon bands, from 342 to 538 cm⁻¹", "shares_of_its_kinetic_energy": {"F#1": 0.47, "Ga#3": 0.09, "Ga#4": 0.09, "Ge#2": 0.09, "N#5": 0.02}, "moves_for_a_longest_of_1": {"F#1": "0.03 -0.27 0.96", "Ge#2": "0.00 -0.17 -0.13", "Ga#3": "0.17 0.11 -0.11", "Ga#4": "-0.17 0.11 -0.11", "N#5": "0.00 -0.24 0.02", "N#6": "-0.09 0.06 0.00", "N#7": "0.09 0.07 0.00", "N#8": "-0.07 0.11 0.04", "N#9": "0.07 0.12 0.05", "N#10": "0.00 -0.17 0.11"}, "changes_of_bonds_with_those_moves": {"F#1–Ge#2": 0.34, "F#1–Ga#3": 0.7, "F#1–Ga#4": 0.75, "F#1–N#5": -0.5, "F#1–N#6": -0.29, "F#1–N#7": -0.33, "F#1–N#8": 0.34, "F#1–N#9": 0.37, "F#1–N#10": 0.6}, "direction_of_F#1's_move": "16° from the c axis"}], "light_atoms_in_r²SCAN": [{"atom": "F#1", "neighbours_Å": {"Ge#2": 1.946, "Ga#3": 1.992, "Ga#4": 1.996, "N#5": 2.277, "N#6": 2.304, "N#7": 2.31, "N#8": 2.388, "N#9": 2.391, "N#10": 2.428}, "principal_axes": [{"axis": "-0.01 1.00 0.09", "force_constant_eV/Å²": 17.2, "own_wavenumber_cm⁻¹": 496, "quartiles_cm⁻¹": [420, 420, 420]}, {"axis": "1.00 0.01 -0.03", "force_constant_eV/Å²": 16.1, "own_wavenumber_cm⁻¹": 480, "quartiles_cm⁻¹": [400, 400, 520]}, {"axis": "-0.03 0.09 -1.00", "force_constant_eV/Å²": 12.4, "own_wavenumber_cm⁻¹": 422, "quartiles_cm⁻¹": [330, 390, 390]}]}], "bonds_by_method_Å": {"F#1–Ge#2": {"r²SCAN": 1.946, "HSE06": 1.946, "PBEsol": 1.955, "RPBE": 1.968}}, "host_crystal": {"primitive_cell_Å": ["3.1839 0.0000 0.0000", "-1.5920 2.7574 0.0000", "0.0000 0.0000 5.1846"], "supercell_matrices": {"72 sites": [[-2, 1, 1], [2, -1, 1], [3, 3, 1]]}}, "run_times": ["r²SCAN relaxation, force constants and local modes, in VASP, in the small cell (73 atoms): 11,943 s on 16 vCPUs (Intel Xeon).", "HSE06 relaxation and displacements, in VASP, in the small cell (73 atoms): 2,923 s on 32 vCPUs (Intel Xeon).", "PBEsol relaxation and displacements, in VASP, in the small cell (73 atoms): 612 s on 16 vCPUs (AMD EPYC).", "RPBE relaxation and displacements, in VASP, in the small cell (73 atoms): 567 s on 16 vCPUs (Intel Xeon).", "r²SCAN single point at another spin, in VASP, in the small cell (73 atoms): 179 s on 16 vCPUs (Intel Xeon)."]}